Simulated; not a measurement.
{"formula": "Mg3Ag2Al", "space_group": "Fd-3m", "property": "Bader charges", "method": {"name": "r²SCAN, with Bader's analysis of the density", "program": "our DFT code", "known_error": "In our tests on over 100 crystals, our DFT code's and VASP's mean charges of an element differed by 0.01 e in the median, and by about 0.3 e at most, in perchlorates, where our DFT code's match a calculation with all the electrons."}, "notes": ["A Bader charge is not an oxidation state: in a salt it's usually smaller, and in an alloy it also counts how the atoms share the space.", "Our own script averages the atoms' charges, and gives any maximum of the density on a bond between two like atoms of a non-metal or metalloid to those atoms.", "Electrons between the atoms, as in an electride, count as an atom's unless the density has a maximum there."], "caution": "The crystal's structure or ground state is in some doubt; see the notes after the results.", "values": {"mean_charges_e": {"Mg": 1.41, "Ag": -2.47, "Al": 0.7}, "mean_basin_volumes_Å3": {"Mg": 8.7, "Ag": 36.9, "Al": 14.0}}, "structure": {"origin_choice": 2, "cell": {"a": 12.212}, "sites": [["Mg", "48f", 0.4279, 0.125, 0.125], ["Ag", "32e", 0.2134, 0.2134, 0.2134], ["Al", "16c", 0, 0, 0]], "relaxed_in": "r²SCAN", "starting_structure": "a guess, made by putting other elements into another crystal's structure, and relaxing or resizing it with learned potentials"}, "ground_state": {"method": "r²SCAN", "program": "our DFT code", "energy_above_hull_meV_per_atom": 0, "magnetic_order": "none"}, "notes_on_the_results": {"notes": ["The remaining notes are on the crystal's structure and ground state.", "Learned potentials relaxed some other structures of this formula and put them higher, and DFT didn't calculate them, so one may still be lower."]}, "run_times": {"this_property": ["Our DFT code, r²SCAN single point with Bader charges (24 atoms, 6×6×6 k-mesh): 50 s on 4 vCPUs (AMD EPYC)."]}}